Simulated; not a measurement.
{"reaction": "Ni(acac)2 + SiCl4 → Ni(acac)Cl + SiCl3OC(CH3)(CHC(CH3)(O))", "what": "Exchange of ligands in the gas: acac on Ni changes places with Cl on the Si of SiCl4.", "abbreviations": {"acac": "acetylacetonate, C5H7O2"}, "about": "One reaction of two uncharged molecules in the gas. The first is a precursor for atomic layer or chemical vapour deposition, a fragment of one or the product of its earlier exchanges, and the other a co-reactant, etchant, by-product or radical that it may meet. Such reactions run where doses overlap, and are only analogues of those on a surface. The reaction was listed by rule, so the same pair may react faster in another way, and its molecules may never have been made. Each is taken as a monomer, though some, such as BH3 and many of Al's, dimerise. Formulas show which atoms are joined, and no multiple bonds.", "method": {"program": "PySCF 2.15.1, in Gaussian basis sets with density fitting. Elements beyond Kr have scalar-relativistic core potentials, and lighter ones no relativity.", "search": "The learned potential OrbMol-v2 searched each molecule's shapes, conformers and spins. It sought the path from random guesses with the bonds half made, and by drawing the free molecules together, and followed each saddle down on both sides. Isomers of one complex are taken to interconvert freely.", "structures": "The lowest few forms of each molecule and the lowest path's saddles were relaxed in ωB97X-D3(BJ), in def2-TZVP with def2-SVP on C and H. So were that path's intermediates, and the reactants' complex and the deepest one where the potential binds them by over 34 kJ/mol, in one whole spin. That functional also gave the harmonic vibrations (by finite differences), the dipoles, the Mayer bond orders and the Hirshfeld charges, whose free atoms are spherical, spin-restricted Hartree–Fock ones.", "energies": "Single points on those structures in def2-TZVPD, with no counterpoise correction. ωB97M-V is the main method, and each molecule has the spin that is lowest in it. Open shells are unrestricted, and so is a singlet saddle, pair's complex or molecule with a partly filled d shell, where ωB97X-D3(BJ) finds that lower. Those states were tested for stability only in that functional, from which the others start. The d⁰ molecules of Cr, Ru and Os were tested too, unless a doubt says otherwise, but are taken as open shells only where all four functionals prefer that by 8 kJ/mol or more, since exact exchange favours it. Other singlet molecules are restricted and untested. r²SCAN has no exact exchange, and usually puts barriers too low. Spin–orbit coupling is left out, but for the levels of free O, OH and halogen atoms, which are from separate first-order PBE0 runs in our DFT code.", "thermal_terms": "Ideal gases at 1 bar, of rigid rotors with unscaled harmonic vibrations, each in one conformer. The entropy of modes under about 100 cm⁻¹ is damped by Grimme's formula. All the methods share these terms.", "rates": "Transition-state theory from the free reactants over each saddle, with Eckart's tunnelling. That is in series with their meeting, as hard spheres 5 Å across, and with the products' parting, by detailed balance with such a meeting (or for a single product, with its falling apart at kT/h). They're forward rates, in the limit of high pressure, with any complex in a steady state. An error of 10 kJ/mol changes one eightfold at 300 °C. The shared entropies' error can be tenfold too, and isn't in the spread."}, "known_errors": ["Against measurements on small molecules, ωB97M-V missed three of our five marks. Its reaction enthalpies are off by 7 kJ/mol on average (8%) in 27 cases with no transition metal, which passed, and by 20 (24%) in 14 with one, which missed. Its 16 rates of abstraction are off threefold on average, which passed. Its 12 other rates are off twentyfold, and their changes between like cases by 106%, which missed. The worst are its only two of transition metals: Ti(NMe2)4 with NH3 is ten million times too slow, for no known reason, and Fe(CO)4 with H2, which changes spin, 20,000 times too fast. Its 20 activation energies are off by 7 kJ/mol (42%), which missed. In that order CCSD(T), which lacks that Ti case, is off by 6%, 16%, elevenfold, eightfold and 21%. Four more cases have no calculated rate. Nearly all the rates are of silanes and germanes, and none is of Mo, W, Ru, Rh or Ir, nor of an exchange between centres, a silylation, an addition to an oxo or a transfer of O.", "In 47 random cases with a rate, most of them small, a separate search from other random starts gave one over ten times higher in 1 (2%), by 300,000 times, and over ten times lower in 2.", "DFT refines only the potential's lowest saddle for a stage, unless that fails. "], "molecules": {"Ni(acac)2": {"spin": "triplet", "other_spins_over_it_kJ_mol": {"singlet": {"ωB97M-V": 2.5, "PW6B95-D3(BJ)": -3.7, "PBE0-D3(BJ)": 3.9, "r²SCAN-D4": -16.6}}, "reacting_bonds": ["Ni–O 1.93 Å, order 0.53; summed over that group's 2 donor atoms, 1.03"], "charges_e": ["Ni +0.42"], "dipole_D": 0.79, "symmetry_number": 2}, "SiCl4": {"spin": "singlet", "reacting_bonds": ["Si–Cl 2.02 Å, order 1.25"], "charges_e": ["Si +0.34"], "dipole_D": 0.01, "symmetry_number": 12}, "Ni(acac)Cl": {"spin": "triplet", "other_spins_over_it_kJ_mol": {"singlet, as one determinant that mixes spins (⟨S²⟩ is 0.71 in ωB97M-V), so the pure spin's gap can be twice this": {"ωB97M-V": 40.6, "PW6B95-D3(BJ)": 33.9, "PBE0-D3(BJ)": 38.5, "r²SCAN-D4": 34.6}}, "reacting_bonds": ["Ni–Cl 2.12 Å, order 1.01"], "charges_e": ["Ni +0.41"], "dipole_D": 6.18, "symmetry_number": 1}, "SiCl3OC(CH3)(CHC(CH3)(O))": {"spin": "singlet", "reacting_bonds": ["Si–O 1.72 Å, order 0.93; summed over that group's 2 donor atoms, 1.65"], "charges_e": ["Si +0.38"], "dipole_D": 8.16, "symmetry_number": 1}}, "reaction_enthalpy_at_298_K_kJ_mol": {"ωB97M-V": 46.1, "PW6B95-D3(BJ)": 44.2, "PBE0-D3(BJ)": 48.7, "r²SCAN-D4": 51.7, "range": "7.5 kJ/mol, 16% of their mean size", "signs": "agree"}, "of_which_zero_point_kJ_mol": 1.5, "reaction_entropy_at_298_K_J_mol_K": 20.5, "ωB97M-V_reaction_free_energy_at_1_bar_kJ_mol": {"100 °C": 38.7, "200 °C": 37.0, "300 °C": 35.4, "400 °C": 33.8}, "paths": [{"whole_spin": "triplet", "tries": 192, "path": "The lowest found. A lower one may exist.", "stages": [{"saddle_between": "the reactants' complex and an intermediate with both the old and the new bonds, by descents on the potential, whose saddle is like this one", "imaginary_mode_cm-1": "94i", "enthalpy_over_the_free_reactants_at_298_K_kJ_mol": {"ωB97M-V": 0.0, "PW6B95-D3(BJ)": 4.9, "PBE0-D3(BJ)": 7.3, "r²SCAN-D4": 3.3, "range": "7.3 kJ/mol, of values near zero", "signs": "too near zero to tell"}, "of_which_zero_point_kJ_mol": 3.9, "entropy_at_298_K_J_mol_K": -188.8, "parting": ["Ni–O 1.96 Å, order 0.50; summed over that group's 2 donor atoms, 0.81", "Si–Cl 2.08 Å, order 1.05"], "forming": ["Ni–Cl 2.47 Å, order 0.32", "Si–O 2.25 Å, order 0.29"], "charge_on_the_first_reactants_atoms_e": 0.02, "spin_on_them": 1.96, "structure_Å": "Ni 0.00 0.00 0.00; C -3.39 2.34 0.90; H -4.38 2.08 1.30; H -2.90 3.07 1.56; H -3.51 2.81 -0.09; C -2.49 1.13 0.75; O -1.33 1.38 0.31; C -2.99 -0.14 1.10; H -4.01 -0.19 1.47; C -2.27 -1.35 1.02; C -2.95 -2.63 1.45; H -2.36 -3.09 2.26; H -2.94 -3.34 0.61; H -3.98 -2.48 1.79; O -1.08 -1.49 0.62; C -0.12 -0.80 -4.15; H -0.07 0.23 -4.54; H 0.46 -1.47 -4.80; H -1.18 -1.10 -4.17; C 0.35 -0.81 -2.72; O -0.26 -0.03 -1.94; C 1.42 -1.67 -2.35; H 1.80 -2.32 -3.13; C 2.05 -1.75 -1.11; C 3.14 -2.77 -0.96; H 2.73 -3.66 -0.45; H 3.52 -3.08 -1.94; H 3.97 -2.40 -0.35; O 1.73 -1.02 -0.09; Cl 2.24 -2.72 2.15; Si 2.70 -0.76 1.92; Cl 3.53 -0.42 3.80; Cl 1.11 0.56 2.13; Cl 4.26 -0.06 0.80"}, {"no_barrier": "On the potential the free products can fall together into an intermediate with both the old and the new bonds with no barrier. ωB97X-D3(BJ) single points at 21 places on that approach, from -21 to -97 kJ/mol over those molecules in their lowest spins, show none over 4 kJ/mol, though one between two of them wouldn't show, and that functional and basis tend to bind more than ωB97M-V does."}], "lowest_complexes_found": [{"what": "an intermediate with both the old and the new bonds", "enthalpy_over_the_free_reactants_at_298_K_kJ_mol": {"ωB97M-V": -35.9, "PW6B95-D3(BJ)": -40.0, "PBE0-D3(BJ)": -27.6, "r²SCAN-D4": -26.6, "range": "13.4 kJ/mol, 41% of their mean size", "signs": "agree"}, "entropy_at_298_K_J_mol_K": -195.9, "parting": ["Ni–O 2.20 Å, order 0.14", "Si–Cl 2.34 Å, order 0.69"], "forming": ["Ni–Cl 2.32 Å, order 0.53", "Si–O 1.78 Å, order 0.84; summed over that group's 2 donor atoms, 1.47"], "other_bonds_between_the_two": ["Ni–Cl 2.35 Å, order 0.52"], "charge_on_the_first_reactants_atoms_e": 0.33, "spin_on_them": 1.88}, {"what": "the products' complex", "enthalpy_over_the_free_reactants_at_298_K_kJ_mol": {"ωB97M-V": -40.0, "PW6B95-D3(BJ)": -37.4, "PBE0-D3(BJ)": -32.5, "r²SCAN-D4": -31.5, "range": "8.5 kJ/mol, 24% of their mean size", "signs": "agree"}, "entropy_at_298_K_J_mol_K": -177.8, "parting": ["Ni–O 3.15 Å, order 0.00", "Si–Cl 3.86 Å, order 0.03"], "forming": ["Ni–Cl 2.20 Å, order 0.81", "Si–O 1.70 Å, order 0.95; summed over that group's 2 donor atoms, 1.78"], "other_bonds_between_the_two": ["Ni–Cl 2.38 Å, order 0.45"], "charge_on_the_first_reactants_atoms_e": 0.3, "spin_on_them": 1.87}, {"what": "the reactants' complex", "enthalpy_over_the_free_reactants_at_298_K_kJ_mol": {"ωB97M-V": -25.5, "PW6B95-D3(BJ)": -24.9, "PBE0-D3(BJ)": -21.9, "r²SCAN-D4": -23.1, "range": "3.6 kJ/mol, 15% of their mean size", "signs": "agree"}, "entropy_at_298_K_J_mol_K": -163.8, "parting": ["Ni–O 1.93 Å, order 0.48; summed over that group's 2 donor atoms, 1.01", "Si–Cl 2.03 Å, order 1.18"], "forming": ["Ni–Cl 2.87 Å, order 0.12", "Si–O 3.28 Å, order 0.00"], "charge_on_the_first_reactants_atoms_e": -0.08, "spin_on_them": 1.98}]}], "rates": {"°C": [100, 200, 300, 400], "log10_rate_constant_cm3_per_molecule_and_s": {"ωB97M-V": [-16.4, -16.3, -16.2, -16.1], "PW6B95-D3(BJ)": [-17.1, -16.8, -16.7, -16.5], "PBE0-D3(BJ)": [-17.4, -17.1, -16.9, -16.7], "r²SCAN-D4": [-16.9, -16.7, -16.5, -16.4], "range": [1.0, 0.8, 0.7, 0.6]}, "ωB97M-V_log10_chance_per_collision": [-6.7, -6.7, -6.7, -6.6], "ωB97M-V_limited_at_300_°C_by": "a saddle", "ωB97M-V_tunnelling_factor_at_the_highest_saddle": [1.0, 1.0, 1.0, 1.0]}, "doubts": ["Some of these results are doubtful; see the notes after them."], "notes_on_the_results": {"doubts": ["Ni(acac)2 is lower as a singlet in PW6B95-D3(BJ) (4 kJ/mol) and r²SCAN-D4 (17 kJ/mol), but every method's values are for the triplet.", "Its highest saddle lies below the free reactants in electronic energy, where transition-state theory overstates the rate. No barrier was sought on the way into the complex before it."]}, "run_times": ["search over shapes, conformers and spins, with the learned potential OrbMol-v2 (29 atoms): 203 s on 16 vCPUs (AMD EPYC).", "ωB97X-D3(BJ) relaxations and vibrations, and single points in four functionals, in PySCF, 2 runs (18 to 29 atoms): 1,150 to 9,470 s each on 16 vCPUs (AMD EPYC).", "search over shapes, conformers and spins, with the learned potential OrbMol-v2, 3 runs (5 to 18 atoms): 10 to 119 s each on 4 vCPUs (AMD EPYC, Intel Xeon).", "ωB97X-D3(BJ) relaxations and vibrations, and single points in four functionals, in PySCF, 2 runs (5 to 16 atoms): 105 to 6,418 s each on 8 vCPUs (AMD EPYC).", "search for a reaction's path, with the learned potential OrbMol-v2, 2 runs (34 atoms): 1,749 to 2,339 s each on 16 vCPUs (AMD EPYC).", "ωB97X-D3(BJ) saddle search and vibrations, and single points in four functionals, in PySCF (34 atoms): 17,109 s on 32 vCPUs (AMD EPYC).", "ωB97X-D3(BJ) single points along a path, in PySCF (34 atoms): 22,962 s on 32 vCPUs (AMD EPYC).", "ωB97X-D3(BJ) relaxation of a complex, its vibrations, and single points in four functionals, in PySCF, 3 runs (34 atoms): 22,965 to 37,491 s each on 32 vCPUs (AMD EPYC, Intel Xeon)."]}